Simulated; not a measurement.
{"film": "amorphous InGaZnO₄ of low density (4.75 g/cm³)", "defect": "one Cl in place of an O", "series": "Cl atoms in place of O in amorphous InGaZnO₄ of low density (4.75 g/cm³), from site to site", "method": "Plane-wave PAW DFT in our DFT code, at the one k-point (¼, ¼, ¼) and at the film's own fixed lattice. r²SCAN found the structures, with the middle of a smooth cutoff at 330 eV in the searches and then at 540 eV. HSE06, DD-PBE0 and HISS are single points at those structures, at 510 eV. DD-PBE0 has 1/ε∞ = 0.337 of exact exchange, by the film's calculated ε∞, and HISS is a double range-separated hybrid. An even number of electrons was relaxed without spin, and then tested for a lower magnetic state in r²SCAN, but not in the hybrids. \"HSE06, relaxed\" is no single point, but has each structure converged again in HSE06. At each charge DFT relaxed starting structures about the site. Where a first round of those gave a form of the wanted sort, with an even number of electrons, a learned potential proposed more. The lowest form of that sort was taken, which needn't be the lowest in the cell. Where hops were searched, it then settled, step by step, into any lower minimum that it reaches with its charge kept, either over less than 0.2 eV or, if that minimum is no hop away, by a way no higher than its lowest hop. The film wasn't annealed about it. At +1 it's the ion Cl⁻ at the chosen O's site, or within 2.5 Å of it. At −1, r²SCAN searched for a form that traps two further electrons on metals, of which one lies within 4.2 Å of that site or of the ion. Where there is none, or the level (+1/−1) lies over the conduction edge, it's a shallow donor as far as this search shows, and any such trap is at most metastable. Its starts had the ion at or beside its site, so that form and level are for an ion that has had no time to diffuse away. Parting into a neutral vacancy and a distant ion is often lower, and is estimated apart, where both were calculated. That adds the vacancy's formation energy to that of the added ion that is its cell's lowest in r²SCAN, with no interaction or barrier. Charge 0 wasn't searched, since all three traps of one electron that we tested gave it to the band in a larger cell. A hop moves the defect by over 1.5 Å, or changes which anions are bonded to each other. It keeps its charge all the way, and in r²SCAN has a barrier back of at least 0.15 eV. Ways on which the charge leaves for a band weren't aimed at, and don't count. A move of under 2.5 Å counts only if the ion both loses a metal and gains one. Changing places with an O was hardly searched. A hop may only cross the void that it's in, and leaving that can take several times as much, so the lowest doesn't show how mobile it is. Its hops were aimed at places between the film's atoms. Most leave its own site vacant, though an O may move in. Those by way of a second vacancy, which may be far lower, weren't searched. A hop's barrier is r²SCAN's highest saddle over the start, with no zero-point energy or correction for images. Where it has several, those within 0.1 eV of that one were tested too, and some lower ones, as where its prefactor is large. Its rate adds the waiting time over any of them that lengthens the wait by a quarter or more in some method. An untested one may still be the slowest. A rate is along that one way, and counts no time in any minimum but the start. A hop's end may fall further. A single hop may be undone, so these aren't the activation energies of diffusion. Climbing-image nudged elastic bands (NEBs) ran towards the likeliest neighbouring minima. A saddle was sought at each hump, and any that converged was relaxed down both sides, until saddles, or NEBs with no hump, joined the two ends, or a few rounds had run. The lowest hops found are given, with each sort of end in turn. Rates are from harmonic transition-state theory with quantum modes and no thermal expansion, times Skodje and Truhlar's tunnelling factor for a parabolic barrier. A prefactor is one saddle's rate divided by exp(−barrier/kT), so it includes the zero-point energy, which the barrier leaves out. Every method's rate has r²SCAN's prefactor, in which any other mode within 15 cm⁻¹ of zero counts as 15. The modes are the whole cell's, at the lower cutoff. Structures and charges are r²SCAN's. A way that was still unjoined after a few rounds of NEBs was dropped, unless those put it under every joined hop, in which case more were run. In, Ga and Zn count as bonded to O, F or N within 2.65, 2.35 and 2.5 Å, and to Cl within 0.35 more. Two anions are bonded within 2.1 Å, or 2.3 with Cl. A metal's count of O leaves out an added O₂. Its bond to O is broken or made if it passes that length by 0.15 Å on both sides.", "film's_making": "The film is modelled by 8 cubic, periodic and stoichiometric cells of 168 atoms, with no surface and no hydrogen of their own. A learned potential cooled each from a melt, at 10 K/ps from 1,900 to 700 K, in a swollen box that it then released, which left it less dense, with wider voids. r²SCAN relaxed the cells to zero pressure, though a cube keeps a shear stress of about 1 GPa, and aged them: it put a vacancy (neutral, and +2) or a proton at each O, or a hydride beside each metal atom, relaxed, undid that and relaxed again, and kept any form that was over 0.04 eV lower with no O–O or metal–metal bond. A wider search can still find lower ones. A sputtered or ALD film isn't made so, and its structure may differ.", "known_errors": "At 14 sites of seven such defects in two compositions, r²SCAN's search was repeated with about twice the starts and paths. Two, of F and Cl in an O's place, found lower starts and hadn't ended. Of the others' 14 lowest barriers, eight stayed within 0.05 eV, and six fell, by 3 to 23%, so a lower hop is often missed. Converged again in cells four times as large, in r²SCAN at the lower cutoff, 13 barriers moved by 0.06 eV (root mean square; 4% of their mean), and one of them by about 20%. Another, which moves 26 atoms, didn't converge there. At the same structures, 94 r²SCAN barriers, none of them O₂'s, differed in VASP by 0.05 eV (root mean square; 4% of their mean), and the oxide ion's by 9%. Against the RPA at the same structures, 131 barriers of F, Cl, N₂ and the oxide ion differed by 8% in r²SCAN, 4% in HSE06, 5% in DD-PBE0 and 14% in HISS (root mean squares, over their mean of 1.3 eV). These defects' prefactors weren't tested, and nor was the harmonic approximation.", "lab_check": "We know of no measured barrier or rate that is surely this defect's, so these values are unchecked.", "cell": {"atoms": "In24 Ga24 Zn24 O96", "side_Å": 13.71, "film's_density_g/cm³": 4.75}, "site": "cell 4, site 97 (In2Zn), an O that was chosen at random, apart from its cell's others", "charges": [{"charge": "+1", "start": {"it_is": "a chloride ion", "its_anions": [{"atom": "Cl", "its_metals_(and_how_many_O_each_has)": "Zn at 2.28 Å (3 O), In at 2.71 Å (4 O)", "Bader_charge_e": -0.64}]}, "search": "90 relaxations at neighbouring places, 27 NEBs and 30 saddles, some of which may be the same", "hops": [{"hop": "Cl moves to another place", "its_move_Å": 2.45, "its_metals": {"kept": "Zn", "lost": "In", "gained": "Ga"}, "from_its_site_at_the_start_and_the_end_Å": [0.5, 2.7], "an_O_ends_within_1_Å_of_where_it_was": false, "saddles_on_the_way": 2, "film's_change": {"furthest_move": "Cl by 2.45 Å", "move_over_0.5_Å": "1 Cl, 1 O and 1 Ga", "bonds_broken": "1 In–O and 2 Ga–O", "bonds_made": "1 Zn–O"}, "saddle": {"its_unstable_mode_moves_most": "Cl", "its_anions": [{"atom": "Cl", "its_metals_(and_how_many_O_each_has)": "Zn at 2.16 Å (3 O)", "Bader_charge_e": -0.64}], "atoms_within_3.5_Å_of_the_moving_Cl_xyz": "Cl 0.00 0.00 0.00; Zn 0.53 -1.41 1.55; O 2.52 -1.26 1.85", "imaginary_wavenumber_cm⁻¹": 33}, "end": {"it_is": "a chloride ion", "its_anions": [{"atom": "Cl", "its_metals_(and_how_many_O_each_has)": "Zn at 2.21 Å (3 O), Ga at 2.64 Å (4 O)", "Bader_charge_e": -0.62}]}, "end_over_the_start_eV": {"r²SCAN": 0.03, "HSE06": -0.16, "DD-PBE0": -0.25, "HISS": -0.34, "HSE06, relaxed": -0.12}, "barrier_eV": {"r²SCAN": 0.21, "HSE06": -0.02, "HSE06, relaxed": 0.02}, "barrier's_range_across_methods": {"eV": 0.39}, "zero-point_change_eV": 0.05, "other_saddles_that_slow_it": [{"over_r²SCAN's_highest_eV": {"r²SCAN": -0.09, "HSE06": 0.02, "DD-PBE0": 0.06, "HISS": 0.07}, "imaginary_wavenumber_cm⁻¹": 51, "zero-point_change_eV": 0.03, "prefactor_THz": {"100 °C": 0.43, "250 °C": 0.5, "400 °C": 0.53}}], "rates": {"100 °C": {"prefactor_THz": 0.16, "log10_of_the_rate_per_second": {"r²SCAN": 8.3}}, "250 °C": {"prefactor_THz": 0.21, "log10_of_the_rate_per_second": {"r²SCAN": 9.3}}, "400 °C": {"prefactor_THz": 0.24, "log10_of_the_rate_per_second": {"r²SCAN": 9.8}}}, "notes": ["No rate is given where the highest saddle counted, with its zero-point energy, is under 2kT, or where it would pass kT/h, as the theory then fails.", "Its rates count the other saddle given too, while the barrier and the prefactor beside them are those of r²SCAN's highest alone. A height over it is from single points at both saddles, as the search left them, with spin tested only at a narrow gap. Relaxed HSE06 takes HSE06's."]}], "barriers_of_the_other_hops_that_were_found,_in_r²SCAN_at_the_lower_cutoff_eV": [0.6, 1.16, 1.32, 1.35], "notes": ["While its hops were searched, it settled 0.24 eV under the first search's lowest form, in r²SCAN, and they start from there.", "r²SCAN's search also met a minimum 0.57 eV under the start, with the defect 6.9 Å away and 8 of the atoms moved by over 0.5 Å."]}], "note_on_the_runs": "A run of rough relaxations has up to four, with the time of all and the steps of the longest.", "run_times": ["rough r²SCAN relaxations of a search, in our DFT code, 25 runs (168 atoms): 303 to 3,094 s each on 4 vCPUs (AMD EPYC, Intel Xeon).", "rough r²SCAN bands, with their saddles and descents, in our DFT code, 27 runs (168 atoms): 319 to 11,124 s each on 4 vCPUs (AMD EPYC, Intel Xeon).", "r²SCAN saddle search and single point, in our DFT code (168 atoms): 361 s on 8 vCPUs (Intel Xeon).", "single points in HSE06, DD-PBE0, HISS, with the search for lower states, in our DFT code, 2 runs (168 atoms): 42 to 67 s each on one H100.", "HSE06 saddle search and single point, in our DFT code (168 atoms): 36 s on one H100.", "r²SCAN relaxation and single point, in our DFT code (168 atoms): 418 s on 8 vCPUs (Intel Xeon).", "HSE06 relaxation and single point, in our DFT code (168 atoms): 26 s on one H100.", "the whole cell's rough r²SCAN force constants, by finite differences, in our DFT code, 3 runs (168 atoms): 198 to 211 s each on one H100.", "single points in r²SCAN, HSE06, DD-PBE0, HISS, with the search for lower states, in our DFT code, 2 runs (168 atoms): 50 to 62 s each on one H100."]}